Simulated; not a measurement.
{"formula": "Y3Bi5O12", "space_group": "I-43m", "property": "infrared spectrum", "method": {"name": "r²SCAN, from the harmonic vibrations at Γ and the Born charges", "program": "dft", "known_error": "In our tests of r²SCAN on 200 measured infrared and Raman lines of 41 crystals, half of the frequencies were within 1.6% and nine in ten within 7%, soft ones worst, but no intensity was compared with a measurement."}, "notes": ["By symmetry, the optical modes are 6A1 + 9E, seen in Raman spectra alone; 17T2, seen in both Raman and infrared spectra; and 3A2 + 13T1, seen in neither.", "Only a few kinds of bond are examined in naming a mode's motion, so it may also stretch others.", "The lines are at their harmonic, transverse frequencies. Stability away from Γ wasn't calculated. Intensities are areas, averaged over directions and for a mole of the formula as it's written. A relative one has the largest as 100, and is null where symmetry forbids the line. Only the main shares of the kinetic energy are given.", "The values leave out spin–orbit coupling.", "The remaining notes are on the crystal's structure and ground state.", "With spin–orbit coupling a gap in r²SCAN is usually too narrow, so it needn't be nearer the real one than the gap without."], "caution": "The crystal's structure or ground state is in some doubt; see the notes after the results.", "values": {"infrared_active_lines": 17, "strongest_line_cm-1": 413, "its_intensity_km_per_mol": 6348, "total_intensity_km_per_mol": 18121, "highest_polar_longitudinal_frequency_cm-1": 654, "lines": [{"frequency_cm-1": 55, "symmetry": "T1", "relative_intensity": null, "raman_active": false, "kinetic_energy": "Bi 69%, Y 18%"}, {"frequency_cm-1": 62, "symmetry": "T2", "relative_intensity": 2, "raman_active": true, "kinetic_energy": "Bi 78%"}, {"frequency_cm-1": 75, "symmetry": "T1", "relative_intensity": null, "raman_active": false, "kinetic_energy": "Bi 85%"}, {"frequency_cm-1": 79, "symmetry": "T2", "relative_intensity": 0, "raman_active": true, "kinetic_energy": "Bi 76%"}, {"frequency_cm-1": 88, "symmetry": "E", "relative_intensity": null, "raman_active": true, "kinetic_energy": "Bi 76%, O 15%"}, {"frequency_cm-1": 91, "symmetry": "T1", "relative_intensity": null, "raman_active": false, "kinetic_energy": "Y 60%, Bi 26%"}, {"frequency_cm-1": 98, "symmetry": "T2", "relative_intensity": 1, "raman_active": true, "kinetic_energy": "Bi 89%"}, {"frequency_cm-1": 100, "symmetry": "E", "relative_intensity": null, "raman_active": true, "kinetic_energy": "Bi 88%"}, {"frequency_cm-1": 115, "symmetry": "A1", "relative_intensity": null, "raman_active": true, "kinetic_energy": "Bi 95%"}, {"frequency_cm-1": 119, "symmetry": "T1", "relative_intensity": null, "raman_active": false, "kinetic_energy": "Bi 70%, O 18%"}, {"frequency_cm-1": 123, "symmetry": "A1", "relative_intensity": null, "raman_active": true, "kinetic_energy": "Bi 95%"}, {"frequency_cm-1": 126, "symmetry": "A2", "relative_intensity": null, "raman_active": false, "kinetic_energy": "Y 86%"}, {"frequency_cm-1": 127, "symmetry": "T2", "relative_intensity": 0, "raman_active": true, "kinetic_energy": "Bi 80%, Y 18%"}, {"frequency_cm-1": 147, "symmetry": "T1", "relative_intensity": null, "raman_active": false, "kinetic_energy": "Y 67%, Bi 24%"}, {"frequency_cm-1": 151, "symmetry": "T2", "relative_intensity": 8, "raman_active": true, "kinetic_energy": "Y 35%, Bi 33%, O 32%"}, {"frequency_cm-1": 171, "symmetry": "T2", "relative_intensity": 26, "raman_active": true, "kinetic_energy": "Y 70%, O 20%"}, {"frequency_cm-1": 198, "symmetry": "E", "relative_intensity": null, "raman_active": true, "kinetic_energy": "O 63%, Bi 21%, Y 16%"}, {"frequency_cm-1": 200, "symmetry": "T2", "relative_intensity": 4, "raman_active": true, "kinetic_energy": "Y 60%, O 21%, Bi 18%"}, {"frequency_cm-1": 218, "symmetry": "T1", "relative_intensity": null, "raman_active": false, "kinetic_energy": "O 90%"}, {"frequency_cm-1": 223, "symmetry": "T2", "relative_intensity": 29, "raman_active": true, "kinetic_energy": "O 82%"}, {"frequency_cm-1": 236, "symmetry": "E", "relative_intensity": null, "raman_active": true, "kinetic_energy": "Y 60%, O 35%"}, {"frequency_cm-1": 241, "symmetry": "T1", "relative_intensity": null, "raman_active": false, "kinetic_energy": "O 88%"}, {"frequency_cm-1": 241, "symmetry": "A2", "relative_intensity": null, "raman_active": false, "kinetic_energy": "O 92%"}, {"frequency_cm-1": 250, "symmetry": "T1", "relative_intensity": null, "raman_active": false, "kinetic_energy": "O 76%, Bi 16%"}, {"frequency_cm-1": 252, "symmetry": "T2", "relative_intensity": 32, "raman_active": true, "kinetic_energy": "O 55%, Y 40%"}, {"frequency_cm-1": 264, "symmetry": "E", "relative_intensity": null, "raman_active": true, "kinetic_energy": "O 93%"}, {"frequency_cm-1": 292, "symmetry": "A1", "relative_intensity": null, "raman_active": true, "kinetic_energy": "O 99%"}, {"frequency_cm-1": 293, "symmetry": "T2", "relative_intensity": 3, "raman_active": true, "kinetic_energy": "O 86%"}, {"frequency_cm-1": 301, "symmetry": "T1", "relative_intensity": null, "raman_active": false, "kinetic_energy": "O 94%"}, {"frequency_cm-1": 317, "symmetry": "T2", "relative_intensity": 0, "raman_active": true, "kinetic_energy": "O 90%"}, {"frequency_cm-1": 346, "symmetry": "T2", "relative_intensity": 12, "raman_active": true, "kinetic_energy": "O 91%"}, {"frequency_cm-1": 347, "symmetry": "E", "relative_intensity": null, "raman_active": true, "kinetic_energy": "O 95%"}, {"frequency_cm-1": 353, "symmetry": "A1", "relative_intensity": null, "raman_active": true, "kinetic_energy": "O 98%"}, {"frequency_cm-1": 413, "symmetry": "T2", "relative_intensity": 100, "raman_active": true, "kinetic_energy": "O 93%"}, {"frequency_cm-1": 430, "symmetry": "T1", "relative_intensity": null, "raman_active": false, "kinetic_energy": "O 97%", "motion": "stretches Bi–O"}, {"frequency_cm-1": 453, "symmetry": "A2", "relative_intensity": null, "raman_active": false, "kinetic_energy": "O 94%"}, {"frequency_cm-1": 455, "symmetry": "T1", "relative_intensity": null, "raman_active": false, "kinetic_energy": "O 98%"}, {"frequency_cm-1": 509, "symmetry": "E", "relative_intensity": null, "raman_active": true, "kinetic_energy": "O 98%", "motion": "stretches Bi–O"}, {"frequency_cm-1": 520, "symmetry": "T2", "relative_intensity": 18, "raman_active": true, "kinetic_energy": "O 98%", "motion": "stretches Bi–O"}, {"frequency_cm-1": 529, "symmetry": "T1", "relative_intensity": null, "raman_active": false, "kinetic_energy": "O 98%", "motion": "stretches Bi–O"}, {"frequency_cm-1": 535, "symmetry": "T2", "relative_intensity": 41, "raman_active": true, "kinetic_energy": "O 96%", "motion": "stretches Bi–O"}, {"frequency_cm-1": 554, "symmetry": "E", "relative_intensity": null, "raman_active": true, "kinetic_energy": "O 97%", "motion": "stretches Bi–O"}, {"frequency_cm-1": 577, "symmetry": "A1", "relative_intensity": null, "raman_active": true, "kinetic_energy": "O 97%", "motion": "stretches Bi–O"}, {"frequency_cm-1": 595, "symmetry": "T2", "relative_intensity": 1, "raman_active": true, "kinetic_energy": "O 97%", "motion": "stretches Bi–O"}, {"frequency_cm-1": 597, "symmetry": "T1", "relative_intensity": null, "raman_active": false, "kinetic_energy": "O 96%", "motion": "stretches Bi–O"}, {"frequency_cm-1": 616, "symmetry": "E", "relative_intensity": null, "raman_active": true, "kinetic_energy": "O 96%", "motion": "stretches Bi–O"}, {"frequency_cm-1": 634, "symmetry": "A1", "relative_intensity": null, "raman_active": true, "kinetic_energy": "O 96%", "motion": "stretches Bi–O"}, {"frequency_cm-1": 640, "symmetry": "T2", "relative_intensity": 7, "raman_active": true, "kinetic_energy": "O 96%", "motion": "stretches Bi–O"}]}, "structure": {"cell": {"a": 10.988}, "sites": [["Y", "12d", 0.25, 0.5, 0], ["Bi", "8c", 0.2387, 0.2387, 0.2387], ["Bi", "12e", 0.282, 0, 0], ["O", "24g", 0.1052, 0.1052, 0.3976], ["O", "24g", 0.1379, 0.1379, 0.6541]], "relaxed_in": "r²SCAN", "starting_structure": "a guess, made by putting other elements into another crystal's structure, and relaxing or resizing it with learned potentials"}, "ground_state": {"method": "r²SCAN", "program": "dft", "energy_above_hull_meV_per_atom": 0, "magnetic_order": "none"}, "notes_on_the_results": {"notes": ["The Born charges, as means over directions and each element's atoms, are 3.93 for Y, 3.68 for Bi and −2.51 for O. A line's dipole needn't follow from the mean Born charges, since their principal values run from 1.97 to 4.90 for Bi and from −4.07 to −1.66 for O. A flat surface's strongest phonon polariton, at which the permittivity is −1, lies at 583 cm⁻¹, and most of its motion is that of lines of higher frequency than the one at 413 cm⁻¹.", "The remaining notes are on the crystal's structure and ground state.", "The ground state's band edges weren't searched for again with spin–orbit coupling, so its gap with that may be too wide.", "Without spin–orbit coupling, a wide gap in r²SCAN of an oxide of Bi is typically within about 10% of the measured edge of absorption."]}, "run_times": {"this_property": ["r²SCAN DFPT Γ-point phonons, permittivity and Born charges with their ground state (40 atoms, 3×3×3 k-mesh, further k-points of its own for the field's response): 2.3 min on 16 vCPUs (AMD EPYC)."]}}